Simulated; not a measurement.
{"film": "amorphous InGaZnO₄", "defect": "one added F", "series": "Added F atoms in amorphous InGaZnO₄, from site to site", "method": "Plane-wave PAW DFT in our DFT code, at the one k-point (¼, ¼, ¼) and at the film's own fixed lattice. r²SCAN found the structures, with the middle of a smooth cutoff at 330 eV in the searches and then at 540 eV. HSE06, DD-PBE0 and HISS are single points at those structures, at 510 eV. DD-PBE0 has 1/ε∞ = 0.276 of exact exchange, by the film's calculated ε∞, and HISS is a double range-separated hybrid. An even number of electrons was relaxed without spin, and then tested for a lower magnetic state in r²SCAN, but not in the hybrids. \"HSE06, relaxed\" is no single point, but has each structure converged again in HSE06. At each charge DFT relaxed starting structures about the site. Where a first round of those gave a form of the wanted sort, with an even number of electrons, a learned potential proposed more. The lowest form of that sort was taken, which needn't be the lowest in the cell. Where hops were searched, it then settled, step by step, into any lower minimum that it reaches with its charge kept, either over less than 0.2 eV or, if that minimum is no hop away, by a way no higher than its lowest hop. The film wasn't annealed about it. Only the ion F⁻ was searched, between the film's atoms or in the place of an O that it pushes out. The first starts lay within about 3.5 Å of the chosen O, and were followed wherever they relaxed to. A hop moves the defect by over 1.5 Å, or changes which anions are bonded to each other. It keeps its charge all the way, and in r²SCAN has a barrier back of at least 0.15 eV. Ways on which the charge leaves for a band weren't aimed at, and don't count. A move of under 2.5 Å counts only if the ion both loses a metal and gains one. Changing places with an O was hardly searched. A hop may only cross the void that it's in, and leaving that can take several times as much, so the lowest doesn't show how mobile it is. A hop's barrier is r²SCAN's highest saddle over the start, with no zero-point energy or correction for images. Where it has several, those within 0.1 eV of that one were tested too, and some lower ones, as where its prefactor is large. Its rate adds the waiting time over any of them that lengthens the wait by a quarter or more in some method. An untested one may still be the slowest. A rate is along that one way, and counts no time in any minimum but the start. A hop's end may fall further. A single hop may be undone, so these aren't the activation energies of diffusion. Climbing-image nudged elastic bands (NEBs) ran towards the likeliest neighbouring minima. A saddle was sought at each hump, and any that converged was relaxed down both sides, until saddles, or NEBs with no hump, joined the two ends, or a few rounds had run. The lowest hops found are given, with each sort of end in turn. Rates are from harmonic transition-state theory with quantum modes and no thermal expansion, times Skodje and Truhlar's tunnelling factor for a parabolic barrier. A prefactor is one saddle's rate divided by exp(−barrier/kT), so it includes the zero-point energy, which the barrier leaves out. Every method's rate has r²SCAN's prefactor, in which any other mode within 15 cm⁻¹ of zero counts as 15. The modes are the whole cell's, at the lower cutoff. Structures and charges are r²SCAN's. A way that was still unjoined after a few rounds of NEBs was dropped, unless those put it under every joined hop, in which case more were run. In, Ga and Zn count as bonded to O, F or N within 2.65, 2.35 and 2.5 Å, and to Cl within 0.35 more. Two anions are bonded within 2.1 Å, or 2.3 with Cl. A metal's count of O leaves out an added O₂. Its bond to O is broken or made if it passes that length by 0.15 Å on both sides.", "film's_making": "The film is modelled by 8 cubic, periodic and stoichiometric cells of 168 atoms, with no surface and no hydrogen of their own. A learned potential cooled each from a melt, at 10 K/ps from 1,900 to 700 K, at no pressure. r²SCAN relaxed the cells to zero pressure, though a cube keeps a shear stress of about 1 GPa, and aged them: it put a vacancy (neutral, and +2) or a proton at each O, or a hydride beside each metal atom, relaxed, undid that and relaxed again, and kept any form that was over 0.04 eV lower with no O–O or metal–metal bond. A wider search can still find lower ones. A sputtered or ALD film isn't made so, and its structure may differ.", "known_errors": "At 14 sites of seven such defects in two compositions, r²SCAN's search was repeated with about twice the starts and paths. Two, of F and Cl in an O's place, found lower starts and hadn't ended. Of the others' 14 lowest barriers, eight stayed within 0.05 eV, and six fell, by 3 to 23%, so a lower hop is often missed. Converged again in cells four times as large, in r²SCAN at the lower cutoff, 13 barriers moved by 0.06 eV (root mean square; 4% of their mean), and one of them by about 20%. Another, which moves 26 atoms, didn't converge there. At the same structures, 94 r²SCAN barriers, none of them O₂'s, differed in VASP by 0.05 eV (root mean square; 4% of their mean), and the oxide ion's by 9%. Against the RPA at the same structures, 131 barriers of F, Cl, N₂ and the oxide ion differed by 8% in r²SCAN, 4% in HSE06, 5% in DD-PBE0 and 14% in HISS (root mean squares, over their mean of 1.3 eV). These defects' prefactors weren't tested, and nor was the harmonic approximation.", "lab_check": "We know of no measured barrier or rate that is surely this defect's, so these values are unchecked.", "cell": {"atoms": "In24 Ga24 Zn24 O96", "side_Å": 12.92, "film's_density_g/cm³": 5.84}, "site": "cell 3, site 145, an O that was chosen at random, apart from its cell's others, though its defect then led to a lower form of the cell", "charges": [{"charge": "−1", "start": {"it_is": "a fluoride ion", "its_anions": [{"atom": "F", "its_metals_(and_how_many_O_each_has)": "Ga at 1.93 Å (4 O), In at 2.13 Å (5 O)", "Bader_charge_e": -0.78}]}, "search": "21 relaxations at neighbouring places, 19 NEBs and 19 saddles, some of which may be the same", "hops": [{"hop": "F moves to another place", "its_move_Å": 2.17, "its_metals": {"kept": "In", "lost": "Ga", "gained": "In"}, "saddles_on_the_way": 1, "film's_change": {"furthest_move": "O by 2.49 Å", "move_over_0.5_Å": "1 O, 1 F and 1 In", "bonds_broken": "3 In–O and 1 Ga–O", "bonds_made": "1 In–O"}, "saddle": {"its_unstable_mode_moves_most": "F", "its_anions": [{"atom": "F", "its_metals_(and_how_many_O_each_has)": "In at 2.12 Å (4 O)", "Bader_charge_e": -0.8}], "atoms_within_3.5_Å_of_the_moving_F_xyz": "F 0.00 0.00 0.00; In -1.34 -0.40 -1.59; Ga -1.73 -0.91 1.50; O -2.60 -0.87 -0.06; O -0.04 2.60 0.95; In 1.97 1.89 0.71; O -1.16 0.32 2.71; O -0.68 -2.41 1.62; O 0.00 0.96 -2.92; O 2.44 -0.76 -2.05; O 1.72 -1.09 2.62; Ga -1.19 2.16 2.25; O -0.38 -1.84 -2.78", "imaginary_wavenumber_cm⁻¹": 59}, "end": {"it_is": "a fluoride ion", "its_anions": [{"atom": "F", "its_metals_(and_how_many_O_each_has)": "In at 2.17 Å (5 O), In at 2.23 Å (4 O)", "Bader_charge_e": -0.8}]}, "end_over_the_start_eV": {"r²SCAN": 0.42, "HSE06": 0.38, "DD-PBE0": 0.4, "HISS": 0.41, "HSE06, relaxed": 0.38}, "barrier_eV": {"r²SCAN": 0.61, "HSE06": 0.64, "DD-PBE0": 0.66, "HISS": 0.71, "HSE06, relaxed": 0.64}, "barrier's_range_across_methods": {"eV": 0.1, "percent_of_their_mean": 15}, "zero-point_change_eV": -0.02, "rates": {"100 °C": {"prefactor_THz": 7.0, "log10_of_the_rate_per_second": {"r²SCAN": 4.6, "HSE06": 4.3, "DD-PBE0": 3.9, "HISS": 3.2, "HSE06, relaxed": 4.3}, "range_in_decades": 1.4}, "250 °C": {"prefactor_THz": 7.0, "log10_of_the_rate_per_second": {"r²SCAN": 6.9, "HSE06": 6.7, "DD-PBE0": 6.5, "HISS": 6.0, "HSE06, relaxed": 6.7}, "range_in_decades": 1.0}, "400 °C": {"prefactor_THz": 7.0, "log10_of_the_rate_per_second": {"r²SCAN": 8.2, "HSE06": 8.1, "DD-PBE0": 7.9, "HISS": 7.5, "HSE06, relaxed": 8.1}, "range_in_decades": 0.8}}}, {"hop": "F moves to another place", "its_move_Å": 2.39, "its_metals": {"kept": "In", "lost": "Ga", "gained": "Ga"}, "saddles_on_the_way": 1, "film's_change": {"furthest_move": "O by 2.51 Å", "move_over_0.5_Å": "5 O, 1 F, 2 In and 1 Zn", "bonds_broken": "4 In–O and 1 Ga–O", "bonds_made": "1 In–O"}, "saddle": {"its_unstable_mode_moves_most": "F", "its_anions": [{"atom": "F", "its_metals_(and_how_many_O_each_has)": "In at 2.09 Å (4 O)", "Bader_charge_e": -0.8}], "atoms_within_3.5_Å_of_the_moving_F_xyz": "F 0.00 0.00 0.00; In -1.22 -1.63 -0.46; Ga 1.42 1.48 -1.33; O 1.13 0.15 -2.47; O 0.68 1.66 2.18; O -1.97 -1.04 -2.24; O 0.20 -2.74 -1.57; Zn 1.69 -1.64 -2.13; O -1.95 -2.17 1.32; O 1.14 3.01 -0.36; O 2.99 1.24 -0.27", "imaginary_wavenumber_cm⁻¹": 87}, "end": {"it_is": "a fluoride ion", "its_anions": [{"atom": "F", "its_metals_(and_how_many_O_each_has)": "Ga at 1.92 Å (4 O), In at 2.26 Å (4 O)", "Bader_charge_e": -0.8}]}, "end_over_the_start_eV": {"r²SCAN": 0.63, "HSE06": 0.71, "DD-PBE0": 0.76, "HISS": 0.95, "HSE06, relaxed": 0.7}, "barrier_eV": {"r²SCAN": 1.04, "HSE06": 1.02, "DD-PBE0": 1.02, "HISS": 1.01, "HSE06, relaxed": 1.02}, "barrier's_range_across_methods": {"eV": 0.02, "percent_of_their_mean": 2}, "zero-point_change_eV": 0.0, "rates": {"100 °C": {"prefactor_THz": 9.9, "log10_of_the_rate_per_second": {"r²SCAN": -1.0, "HSE06": -0.8, "DD-PBE0": -0.8, "HISS": -0.7, "HSE06, relaxed": -0.8}, "range_in_decades": 0.3}, "250 °C": {"prefactor_THz": 11.0, "log10_of_the_rate_per_second": {"r²SCAN": 3.1, "HSE06": 3.2, "DD-PBE0": 3.2, "HISS": 3.3, "HSE06, relaxed": 3.2}, "range_in_decades": 0.2}, "400 °C": {"prefactor_THz": 12.0, "log10_of_the_rate_per_second": {"r²SCAN": 5.3, "HSE06": 5.4, "DD-PBE0": 5.4, "HISS": 5.5, "HSE06, relaxed": 5.4}, "range_in_decades": 0.2}}}], "barriers_of_the_other_hops_that_were_found,_in_r²SCAN_at_the_lower_cutoff_eV": [1.25, 1.38, 1.43]}], "note_on_the_runs": "A run of rough relaxations has up to four, with the time of all and the steps of the longest.", "run_times": ["rough r²SCAN relaxations of a search, in our DFT code, 18 runs (169 atoms): 174 to 3,221 s each on 4 vCPUs (AMD EPYC, Intel Xeon).", "rough r²SCAN bands, with their saddles and descents, in our DFT code, 55 runs (169 atoms): 317 to 7,368 s each on 4 vCPUs (AMD EPYC, Intel Xeon).", "r²SCAN saddle search and single point, in our DFT code, 2 runs (169 atoms): 215 to 815 s each on 8 vCPUs (AMD EPYC, Intel Xeon).", "single points in HSE06, DD-PBE0, HISS, with the search for lower states, in our DFT code, 4 runs (169 atoms): 43 to 47 s each on one H100.", "HSE06 saddle search and single point, in our DFT code, 2 runs (169 atoms): 35 to 38 s each on one H100.", "r²SCAN relaxation and single point, in our DFT code, 2 runs (169 atoms): 206 to 323 s each on 8 vCPUs (AMD EPYC, Intel Xeon).", "HSE06 relaxation and single point, in our DFT code, 2 runs (169 atoms): 25 s each on one H100.", "the whole cell's rough r²SCAN force constants, by finite differences, in our DFT code, 3 runs (169 atoms): 209 to 231 s each on one H100."]}